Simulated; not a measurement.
{"property": "local vibrational modes of a defect", "host": "hafnon, HfSiO₄", "formula": "HfSiO4", "defect": "Al on a site of Si paired with N on a site of O", "symbol": "Al_Si–N_O", "charge": "+3", "space_group_of_the_host": "I4_1/amd", "series": ["Local modes of N on a site of O paired with another defect, in hafnon, HfSiO₄", "Local modes of Al_Si–N_O in hafnon, HfSiO₄, by charge", "Local modes of Al_Si–N_O(+3) across hosts"], "method": "Every value is calculated by DFT, and not measured, in the plane-wave PAW program VASP 6.6.1, and is in the meta-GGA r²SCAN unless it's under another method's name. The cell has 96 sites, on the lattice of r²SCAN in our DFT code, with one mean-value k-point, a cutoff of 500 eV and the PAW files Al, Hf_sv_GW, N_GW_new, O_GW_new and Si. Its charge has a uniform background, and its forces no correction for that. Each run began with a rough one in PBEsol, from neutral atoms, whose mismatch in charge can set off a BRMIX warning there. The form and spin that it starts from were the lowest at this charge in HSE06, in a search of many sites, shapes and spins in our DFT code, on an earlier build, in which this charge is stable for some Fermi levels. That leaves out states whose carrier spreads into the host's bands. Such a search misses a lower form in about 4% of cases. r²SCAN relaxed that start, and moved the light atom (N#1) by ±0.02 Å along three axes. The other force constants began as the perfect supercell's in r²SCAN, with guessed springs for new bonds. Those that a local mode needs were then calculated, by further moves along it, until at least 95% of it lay along calculated moves. That analysis is by our own code. To compare methods, the screened hybrid HSE06 and the GGAs PBEsol and RPBE were each set to relax the defect in that cell, and to move it there along the highest of those modes, up to three (only the highest of a degenerate set), allowing for a small change in their shape. All keep that one lattice. Each method's own would change its values. There is no dispersion term, spin–orbit coupling, temperature or zero-point expansion of the lattice.", "lab_check": "For modes of heavier atoms, r²SCAN passed a check against 45 measured lines in semiconductors, with none in an oxide. It found no mode for one. Its harmonic values of the rest were 2.0% off on average and 9% at worst, and its changes between defects in one host were 8% off, with the right sign in 269 of the 270 that were over 3%. HSE06 was about 2% off, and PBEsol and RPBE 3 to 4% too low. Over both H and heavier atoms, 45 isotope shifts were 4.6% off. Most of the measured lines were read in abstracts, reviews and tables, and no mode in a gap of the host's bands was among them.", "known_error": "In 95 defects in oxides, nitrides and other crystals with wide gaps, a cell of about twice this size changed local modes by 0.5% on average and 2.6% at most, but for one that relaxed otherwise. A 2×2×2 k-mesh changed those of about 120 defects by 0.2% on average and 3% at most. Harder PAW files at 950 eV changed 115 defects' modes by 0.5% on average and 7% at most. Moving every atom changed three defects' by at most 0.2%. A mode near a band's edge can count as local in one cell and not in another, and one can be missed if it's weakly localised, above all in a gap, or if it lies mostly on a displaced neighbour. Under 1,000 cm⁻¹ HSE06's values, which come from its forces, are now and then rough. ", "definitions": "A local mode here lies outside the perfect crystal's phonon bands (over 1% above their top, or in a gap and 2.5% clear of them), and has at least 30% of its kinetic energy on the light atoms and their neighbours. The defect's other atoms may have modes of their own, which are given apart, and only where they were calculated and lie over 2% above the bands. The point group is that of the atoms within about 3 Å of the defect, to 0.05 Å. Modes that it makes degenerate are given as one, at their mean, since the cell's shape and its k-points can split them, and can lower the point group too. Wavenumbers are harmonic unless they're called anharmonic, and are for each element's commonest isotope. Whether a mode shows in infrared absorption or Raman scattering isn't calculated. A light atom's force constants and own wavenumbers are with every other atom held, along its three principal axes, and aren't lines of a spectrum. Its quartiles are those of the wavenumbers among which its kinetic energy along that axis is shared once all atoms move. Inside the host's bands these are rough, since they rest mostly on the perfect crystal's force constants, and are no sharp lines. A small v is a vacancy.", "structure_in_r²SCAN": {"shape": "One Al lies between the sites, with 4 O at 1.70 to 1.81 Å. One N lies between the sites, with 1 O at 1.16 Å. A 4-fold site of Si is empty, 1.78 Å from the Al and 1.16 Å from the N. A 3-fold site of O is empty, 2.97 Å from the Al and 1.26 Å from the N. The two empty sites are 1.62 Å apart. Those two atoms are 2.94 Å apart.", "point_group": "C1", "atoms_Å": {"N#1": "0.000 0.000 0.000", "O#2": "0.436 -0.517 -0.949", "Al#3": "-2.033 -2.115 -0.123"}, "largest_force_left_eV/Å": 0.008}, "electrons_in_r²SCAN": {"net_spin_μB": 1, "moments_in_the_atoms'_spheres_μB": {"N#1": 0.55, "O#2": 0.18}, "least_gap_within_one_spin_at_the_k_point_eV": 1.51, "energies_of_other_net_spins_above_it_unrelaxed_eV": {"3 μB": 2.97}}, "top_of_the_host's_phonon_bands_in_r²SCAN": "1117 cm⁻¹, from the force constants of a perfect cell of 180 sites. Those lack the long-range field of the longest longitudinal optical waves, which may lie higher, or in a gap. Without that field a gap among the optical bands can also close, and a mode in it then isn't listed.", "local_modes": [{"r²SCAN_wavenumber_cm⁻¹": 1795, "degeneracy": 1, "lies": "61% above the host's phonon bands", "motion": "It mainly stretches O#2–N#1.", "shares_of_its_kinetic_energy": {"N#1": 0.54, "O#2": 0.46}, "moves_for_a_longest_of_1": {"N#1": "-0.38 0.44 0.82", "O#2": "0.32 -0.38 -0.70"}, "changes_of_bonds_with_those_moves": {"N#1–O#2": 1.86}, "direction_of_N#1's_move": "35° from the c axis", "isotopes_in_r²SCAN": [{"change": "¹⁵N in place of ¹⁴N at N#1", "wavenumber_cm⁻¹": 1763, "shift_cm⁻¹": -32.6}, {"change": "¹⁸O in place of ¹⁶O at O#2", "wavenumber_cm⁻¹": 1749, "shift_cm⁻¹": -46.2}], "by_method_cm⁻¹": {"r²SCAN": 1795, "HSE06": 1942, "PBEsol": 1753, "RPBE": 1742}, "methods'_range_as_%_of_their_mean": 11.1}], "light_atoms_in_r²SCAN": [{"atom": "N#1", "neighbours_Å": {"O#2": 1.165}, "principal_axes": [{"axis": "-0.38 0.44 0.82", "force_constant_eV/Å²": 90.9, "own_wavenumber_cm⁻¹": 1328, "quartiles_cm⁻¹": [180, 1800, 1800]}, {"axis": "0.91 -0.01 0.42", "force_constant_eV/Å²": 3.77, "own_wavenumber_cm⁻¹": 271, "quartiles_cm⁻¹": [250, 270, 280]}, {"axis": "-0.19 -0.90 0.39", "force_constant_eV/Å²": 2.27, "own_wavenumber_cm⁻¹": 210, "quartiles_cm⁻¹": [80, 200, 250]}]}], "bonds_by_method_Å": {"N#1–O#2": {"r²SCAN": 1.165, "HSE06": 1.15, "PBEsol": 1.173, "RPBE": 1.176}}, "host_crystal": {"primitive_cell_Å": ["3.2906 3.2906 2.9854", "-3.2906 -3.2906 2.9854", "3.2906 -3.2906 -2.9854"], "supercell_matrices": {"96 sites": [[-2, 0, 0], [0, 0, -2], [-2, -2, -2]]}}, "run_times": ["r²SCAN relaxation, force constants and local modes, in VASP, in the small cell (96 atoms): 4,814 s on 16 vCPUs (AMD EPYC).", "HSE06 relaxation and displacements, in VASP, in the small cell (96 atoms): 5,035 s on 32 vCPUs (AMD EPYC).", "PBEsol relaxation and displacements, in VASP, in the small cell (96 atoms): 1,003 s on 16 vCPUs (AMD EPYC).", "RPBE relaxation and displacements, in VASP, in the small cell (96 atoms): 1,425 s on 16 vCPUs (AMD EPYC).", "r²SCAN single point at another spin, in VASP, in the small cell (96 atoms): 287 s on 16 vCPUs (AMD EPYC)."]}